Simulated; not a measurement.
{"formula": "Zr5Mn4Pd", "space_group": "P4/mmm", "property": "Bader charges", "method": {"name": "r²SCAN, with Bader's analysis of the density", "program": "our DFT code", "known_error": "In our tests on over 100 crystals, our DFT code's and VASP's mean charges of an element differed by 0.01 e in the median, and by about 0.3 e at most, in perchlorates, where our DFT code's match a calculation with all the electrons."}, "notes": ["Sites are numbered by element in the order of the structure's list, and are given only where an element's atoms differ by 0.05 e or more.", "A Bader charge is not an oxidation state: in a salt it's usually smaller, and in an alloy it also counts how the atoms share the space.", "Our own script averages the atoms' charges, and gives any maximum of the density on a bond between two like atoms of a non-metal or metalloid to those atoms.", "Electrons between the atoms, as in an electride, count as an atom's unless the density has a maximum there.", "The remaining notes are on the crystal's structure and ground state.", "r²SCAN can give a metal moments that are too large, or that the real one lacks, and can choose the wrong order.", "r²SCAN's large moments on Mn made several metals' volumes over 5% too large in our tests."], "caution": "The crystal's structure or ground state is in some doubt; see the notes after the results.", "structure": {"cell": {"a": 3.121, "c": 19.384}, "sites": [["Zr", "1a", 0, 0, 0], ["Zr", "2g", 0, 0, 0.2037], ["Zr", "2g", 0, 0, 0.4021], ["Mn", "2h", 0.5, 0.5, 0.1002], ["Mn", "2h", 0.5, 0.5, 0.3047], ["Pd", "1d", 0.5, 0.5, 0.5]], "relaxed_in": "r²SCAN", "starting_structure": "a guess, made by putting other elements into a known structure and scaling its cell"}, "values": {"mean_charges_e": {"Zr": 0.91, "Mn": -0.79, "Pd": -1.35}, "charges_of_unlike_sites_e": {"Zr1": 0.74, "Zr2": 0.81, "Zr3": 1.08, "Mn1": -0.76, "Mn2": -0.83}, "mean_basin_volumes_Å3": {"Zr": 17.3, "Mn": 20.1, "Pd": 22.0}}, "ground_state": {"method": "r²SCAN", "program": "our DFT code", "energy_above_hull_meV_per_atom": 106, "magnetic_order": "antiferromagnetic", "kind_of_order_is_decided_in_this_method": false}, "notes_on_the_results": {"notes": ["The remaining notes are on the crystal's structure and ground state.", "The crystal's relaxation moved far from the starting structure.", "The magnetic order is undecided, since the lowest states are too close to rank with confidence."]}, "run_times": {"this_property": ["Our DFT code, r²SCAN single point with Bader charges (20 atoms, 242 k-points, spin-polarised): 53 s on 16 vCPUs (AMD EPYC)."]}}